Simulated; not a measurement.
{"formula": "BaCe3S6", "space_group": "P2_1/m", "property": "band gap", "method": {"name": "HSE06, without phonons or spin–orbit coupling", "program": "dft", "known_error": "We have no test on such magnets, and in our tests on 44 magnetic insulators of 3d metals HSE06 missed the measured gap by 0.7 eV on average."}, "notes": ["HSE06's band edges were sought on its k-mesh, at points where the ground state's bands lie at or near their edges, and where its own levels pointed to a narrower gap. So a place that symmetry doesn't fix is usually taken from those bands, and is only rough.", "Coordinates of k are in the reciprocal axes of the conventional cell.", "The remaining notes are on the crystal's structure and ground state.", "r²SCAN leaves the 4f electron of trivalent Ce at the Fermi level, which can make an insulator a metal. A partly filled 4f shell has several states in r²SCAN, and a calculation can end in one that is up to 0.1 eV per atom above the lowest.", "r²SCAN+rVV10 can give a metal moments that are too large, or that the real one lacks, and can choose the wrong order."], "caution": "The crystal's structure or ground state is in some doubt; see the notes after the results.", "structure": {"cell": {"a": 11.262, "b": 4.229, "c": 11.678, "beta": 107.18}, "sites": [["Ba", "2e", 0.0801, 0.25, 0.1957], ["Ce", "2e", 0.1635, 0.25, 0.5806], ["Ce", "2e", 0.4861, 0.25, 0.3271], ["Ce", "2e", 0.686, 0.25, 0.0136], ["S", "2e", 0.1321, 0.25, 0.9416], ["S", "2e", 0.3845, 0.25, 0.5254], ["S", "2e", 0.4637, 0.25, 0.0868], ["S", "2e", 0.6919, 0.25, 0.7694], ["S", "2e", 0.7402, 0.25, 0.2723], ["S", "2e", 0.9201, 0.25, 0.591]], "relaxed_in": "r²SCAN+rVV10", "starting_structure": "a guess, made by putting other elements into another crystal's structure, and relaxing or resizing it with learned potentials"}, "values": {"band_gap_eV": 0.78, "gap_type": "direct", "valence_top_at": "near k = (0.44, 0.42, 0.06)", "conduction_bottom_at": "near k = (0.44, 0.42, 0.06)", "least_direct_gap_eV": 0.78, "sizes_of_the_largest_moments_within_atomic_spheres_μB": {"Ce": 0.97}}, "ground_state": {"method": "r²SCAN+rVV10", "program": "dft", "energy_above_hull_meV_per_atom": 8, "band_gap_eV": 0.0, "magnetic_order": "ferromagnetic", "kind_of_order_is_decided_in_this_method": false}, "notes_on_the_results": {"notes": ["Both edges belong to the majority spin.", "The structure was relaxed as a metal's, since r²SCAN+rVV10 leaves it no gap.", "The remaining notes are on the crystal's structure and ground state.", "The magnetic order is undecided, since the lowest states are too close to rank with confidence."]}, "run_times": {"this_property": ["HSE06 single point with band energies, 3 runs (20 atoms, 36 k-points, spin-polarised): from 84 min to 5.0 h (both of those: bands at 9 k-points) on 32 vCPUs (Intel Xeon), summing to 11 h.", "PBEsol+U single point, 2 runs (20 atoms, 8 k-points, spin-polarised): 71 s to 2.9 min each on 4 vCPUs (Intel Xeon).", "PBEsol+U search for the lowest filling of the orbitals (20 atoms, 8 k-points, spin-polarised, light settings): 4.4 min on 4 vCPUs (Intel Xeon).", "Together these used 341 vCPU-hours."]}}